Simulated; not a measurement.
{"series": "Reactions with SiH4 in the gas: silylation, by its H–SiH3, at a precursor's acac", "what_changes": "the precursor, which may be a fragment of one or the product of its earlier exchanges, and may never have been made", "about": "These values are gathered from the members' own records, and the series may have further members that aren't given here. A pair of members is compared in the methods that have both. The methods disagree on it if two put it in opposite orders, each by more than any stated margin, and it's otherwise too close to tell if one is within that margin. Signs are counted likewise. A percentage is null where the mean size is within the margin. Agreement between methods doesn't show that they're right.", "quantities": [{"quantity": "the reaction's enthalpy at 298 K, in kJ/mol", "methods_and_checks": ["Single points in def2-TZVPD in PySCF, on ωB97X-D3(BJ) structures (or in a few cases ωB97X-V's) that the learned potential OrbMol-v2 proposed, with harmonic thermal terms. Each is one reaction of free molecules in the gas, which was listed by rule, and the pair may react faster in another way. Against measurements on small molecules, ωB97M-V missed three of our five marks. Its reaction enthalpies are off by 7 kJ/mol on average (8%) in 27 cases with no transition metal, which passed, and by 20 (24%) in 14 with one, which missed. Its 16 rates of abstraction are off threefold on average, which passed. Its 12 other rates are off twentyfold, and their changes between like cases by 106%, which missed. The worst are its only two of transition metals: Ti(NMe2)4 with NH3 is ten million times too slow, for no known reason, and Fe(CO)4 with H2, which changes spin, 20,000 times too fast. Its 20 activation energies are off by 7 kJ/mol (42%), which missed. In that order CCSD(T), which lacks that Ti case, is off by 6%, 16%, elevenfold, eightfold and 21%. Four more cases have no calculated rate. Nearly all the rates are of silanes and germanes, and none is of Mo, W, Ru, Rh or Ir, nor of an exchange between centres, a silylation, an addition to an oxo or a transfer of O."], "members": [{"member": "Co(acac)2 + SiH4 → Co(SiH3)(acac) + Hacac (acac is acetylacetonate, C5H7O2) (Co(acac)2 as a quartet) (Co(SiH3)(acac) as a quartet)", "ωB97M-V": 175.6, "PW6B95-D3(BJ)": 173.1, "PBE0-D3(BJ)": 160.1, "r²SCAN-D4": 167.4}, {"member": "Co(acac)3 + SiH4 → Co(SiH3)(acac)2 + Hacac (acac is acetylacetonate, C5H7O2)", "note": "Its own record has doubts.", "ωB97M-V": 51.6, "PW6B95-D3(BJ)": 42.7, "PBE0-D3(BJ)": 36.5, "r²SCAN-D4": 68.0}, {"member": "Cu(P(CH3)3)(acac) + SiH4 → Cu(P(CH3)3)(SiH3) + Hacac (acac is acetylacetonate, C5H7O2)", "ωB97M-V": 84.5, "PW6B95-D3(BJ)": 80.3, "PBE0-D3(BJ)": 70.6, "r²SCAN-D4": 92.0}, {"member": "Cu(acac)2 + SiH4 → Cu(SiH3)(acac) + Hacac (acac is acetylacetonate, C5H7O2)", "ωB97M-V": 124.0, "PW6B95-D3(BJ)": 123.2, "PBE0-D3(BJ)": 111.4, "r²SCAN-D4": 120.4}, {"member": "Ir(acac)(CO)2 + SiH4 → Ir(SiH3)(CO)2 + Hacac (acac is acetylacetonate, C5H7O2)", "ωB97M-V": 133.5, "PW6B95-D3(BJ)": 124.7, "PBE0-D3(BJ)": 120.1, "r²SCAN-D4": 134.0}, {"member": "Ir(acac)(cod) + SiH4 → Ir(SiH3)(cod) + Hacac (acac is acetylacetonate, C5H7O2) (cod is 1,5-cyclooctadiene, C8H12)", "ωB97M-V": 166.3, "PW6B95-D3(BJ)": 155.7, "PBE0-D3(BJ)": 147.2, "r²SCAN-D4": 161.9}, {"member": "Ir(acac)3 + SiH4 → Ir(SiH3)(acac)2 + Hacac (acac is acetylacetonate, C5H7O2)", "note": "Its own record has doubts.", "ωB97M-V": 13.1, "PW6B95-D3(BJ)": 1.4, "PBE0-D3(BJ)": -4.0, "r²SCAN-D4": 14.2}, {"member": "Mo(acac)3 + SiH4 → Mo(SiH3)(acac)2 + Hacac (acac is acetylacetonate, C5H7O2) (Mo(acac)3 as a quartet) (Mo(SiH3)(acac)2 as a quartet)", "ωB97M-V": 173.9, "PW6B95-D3(BJ)": 161.5, "PBE0-D3(BJ)": 149.8, "r²SCAN-D4": 174.8}, {"member": "MoO2(acac)2 + SiH4 → MoO2(SiH3)(acac) + Hacac (acac is acetylacetonate, C5H7O2)", "note": "Its own record has doubts.", "ωB97M-V": 98.3, "PW6B95-D3(BJ)": 96.5, "PBE0-D3(BJ)": 84.4, "r²SCAN-D4": 113.7}, {"member": "Ni(acac)2 + SiH4 → Ni(SiH3)(acac) + Hacac (acac is acetylacetonate, C5H7O2) (Ni(acac)2 as a triplet) (Ni(SiH3)(acac) as a triplet)", "note": "Its own record has doubts.", "ωB97M-V": 151.0, "PW6B95-D3(BJ)": 146.7, "PBE0-D3(BJ)": 134.9, "r²SCAN-D4": 141.1}, {"member": "Pt(acac)2 + SiH4 → Pt(SiH3)(acac) + Hacac (acac is acetylacetonate, C5H7O2)", "note": "Its own record has doubts.", "ωB97M-V": 97.8, "PW6B95-D3(BJ)": 100.2, "PBE0-D3(BJ)": 92.2, "r²SCAN-D4": 110.5}, {"member": "Rh(C2H4)2(acac) + SiH4 → Rh(C2H4)2(SiH3) + Hacac (acac is acetylacetonate, C5H7O2)", "ωB97M-V": 73.2, "PW6B95-D3(BJ)": 64.5, "PBE0-D3(BJ)": 52.6, "r²SCAN-D4": 69.0}, {"member": "Rh(acac)(cod) + SiH4 → Rh(SiH3)(cod) + Hacac (acac is acetylacetonate, C5H7O2) (cod is 1,5-cyclooctadiene, C8H12)", "ωB97M-V": 146.5, "PW6B95-D3(BJ)": 137.4, "PBE0-D3(BJ)": 128.6, "r²SCAN-D4": 148.0}, {"member": "Rh(acac)3 + SiH4 → Rh(SiH3)(acac)2 + Hacac (acac is acetylacetonate, C5H7O2)", "note": "Its own record has doubts.", "ωB97M-V": -1.3, "PW6B95-D3(BJ)": -10.0, "PBE0-D3(BJ)": -14.4, "r²SCAN-D4": 12.9}, {"member": "Ru(acac)2(CO)2 + SiH4 → Ru(SiH3)(acac)(CO)2 + Hacac (acac is acetylacetonate, C5H7O2)", "note": "Its own record has doubts.", "ωB97M-V": 20.3, "PW6B95-D3(BJ)": 5.0, "PBE0-D3(BJ)": -9.2, "r²SCAN-D4": 14.9}, {"member": "Ru(acac)3 + SiH4 → Ru(SiH3)(acac)2 + Hacac (acac is acetylacetonate, C5H7O2)", "note": "Its own record has doubts.", "ωB97M-V": 53.2, "PW6B95-D3(BJ)": 36.3, "PBE0-D3(BJ)": 25.6, "r²SCAN-D4": 51.6}, {"member": "Sc(acac)3 + SiH4 → Sc(SiH3)(acac)2 + Hacac (acac is acetylacetonate, C5H7O2)", "ωB97M-V": 247.4, "PW6B95-D3(BJ)": 238.7, "PBE0-D3(BJ)": 224.8, "r²SCAN-D4": 241.8}], "agreement": {"margin": 4.0, "all methods": {"on_each_member's_sign": {"agree": 14, "disagree": 2, "too_close_to_tell": 1}, "on_each_pair's_order": {"agree": 126, "disagree": 3, "too_close_to_tell": 7}}, "PW6B95-D3(BJ) against ωB97M-V": {"on_each_member's_sign": {"agree": 15, "disagree": 0, "too_close_to_tell": 2}, "on_each_pair's_order": {"agree": 131, "disagree": 0, "too_close_to_tell": 5}, "mean_difference": -7.71, "mean_absolute_difference_as_percent_of_the_mean_size": 7.5, "mean_absolute_difference_in_changes_between_members_as_percent_of_their_mean_size": 7.6}, "PBE0-D3(BJ) against ωB97M-V": {"on_each_member's_sign": {"agree": 14, "disagree": 1, "too_close_to_tell": 2}, "on_each_pair's_order": {"agree": 131, "disagree": 1, "too_close_to_tell": 4}, "mean_difference": -17.5, "mean_absolute_difference_as_percent_of_the_mean_size": 16.4, "mean_absolute_difference_in_changes_between_members_as_percent_of_their_mean_size": 8.5}, "r²SCAN-D4 against ωB97M-V": {"on_each_member's_sign": {"agree": 16, "disagree": 0, "too_close_to_tell": 1}, "on_each_pair's_order": {"agree": 128, "disagree": 1, "too_close_to_tell": 7}, "mean_difference": 1.61, "mean_absolute_difference_as_percent_of_the_mean_size": 6.2, "mean_absolute_difference_in_changes_between_members_as_percent_of_their_mean_size": 12.3}}}, {"quantity": "the enthalpy of the fastest path's highest saddle over the free reactants at 298 K, in kJ/mol", "methods_and_checks": ["Single points in def2-TZVPD in PySCF, on ωB97X-D3(BJ) structures (or in a few cases ωB97X-V's) that the learned potential OrbMol-v2 proposed, with harmonic thermal terms. Each is one reaction of free molecules in the gas, which was listed by rule, and the pair may react faster in another way. Against measurements on small molecules, ωB97M-V missed three of our five marks. Its reaction enthalpies are off by 7 kJ/mol on average (8%) in 27 cases with no transition metal, which passed, and by 20 (24%) in 14 with one, which missed. Its 16 rates of abstraction are off threefold on average, which passed. Its 12 other rates are off twentyfold, and their changes between like cases by 106%, which missed. The worst are its only two of transition metals: Ti(NMe2)4 with NH3 is ten million times too slow, for no known reason, and Fe(CO)4 with H2, which changes spin, 20,000 times too fast. Its 20 activation energies are off by 7 kJ/mol (42%), which missed. In that order CCSD(T), which lacks that Ti case, is off by 6%, 16%, elevenfold, eightfold and 21%. Four more cases have no calculated rate. Nearly all the rates are of silanes and germanes, and none is of Mo, W, Ru, Rh or Ir, nor of an exchange between centres, a silylation, an addition to an oxo or a transfer of O."], "members": [{"member": "Co(acac)2 + SiH4 → Co(SiH3)(acac) + Hacac (acac is acetylacetonate, C5H7O2) (Co(acac)2 as a quartet) (Co(SiH3)(acac) as a quartet)", "ωB97M-V": 160.9, "PW6B95-D3(BJ)": 157.0, "PBE0-D3(BJ)": 138.2, "r²SCAN-D4": 128.7}, {"member": "Co(acac)3 + SiH4 → Co(SiH3)(acac)2 + Hacac (acac is acetylacetonate, C5H7O2)", "note": "Its own record has doubts.", "ωB97M-V": 179.9, "PW6B95-D3(BJ)": 170.8, "PBE0-D3(BJ)": 161.1, "r²SCAN-D4": 158.4}, {"member": "Cu(P(CH3)3)(acac) + SiH4 → Cu(P(CH3)3)(SiH3) + Hacac (acac is acetylacetonate, C5H7O2)", "ωB97M-V": 115.2, "PW6B95-D3(BJ)": 109.2, "PBE0-D3(BJ)": 89.9, "r²SCAN-D4": 89.7}, {"member": "Cu(acac)2 + SiH4 → Cu(SiH3)(acac) + Hacac (acac is acetylacetonate, C5H7O2)", "ωB97M-V": 152.0, "PW6B95-D3(BJ)": 145.5, "PBE0-D3(BJ)": 127.7, "r²SCAN-D4": 120.7}, {"member": "Ir(acac)(CO)2 + SiH4 → Ir(SiH3)(CO)2 + Hacac (acac is acetylacetonate, C5H7O2)", "ωB97M-V": 116.1, "PW6B95-D3(BJ)": 115.2, "PBE0-D3(BJ)": 99.2, "r²SCAN-D4": 100.6}, {"member": "Ir(acac)(cod) + SiH4 → Ir(SiH3)(cod) + Hacac (acac is acetylacetonate, C5H7O2) (cod is 1,5-cyclooctadiene, C8H12)", "ωB97M-V": 77.7, "PW6B95-D3(BJ)": 74.7, "PBE0-D3(BJ)": 58.9, "r²SCAN-D4": 53.9}, {"member": "Ir(acac)3 + SiH4 → Ir(SiH3)(acac)2 + Hacac (acac is acetylacetonate, C5H7O2)", "note": "Its own record has doubts.", "ωB97M-V": 86.4, "PW6B95-D3(BJ)": 84.3, "PBE0-D3(BJ)": 68.0, "r²SCAN-D4": 65.3}, {"member": "Mo(acac)3 + SiH4 → Mo(SiH3)(acac)2 + Hacac (acac is acetylacetonate, C5H7O2) (Mo(acac)3 as a quartet) (Mo(SiH3)(acac)2 as a quartet)", "ωB97M-V": 183.5, "PW6B95-D3(BJ)": 178.6, "PBE0-D3(BJ)": 161.9, "r²SCAN-D4": 164.1}, {"member": "MoO2(acac)2 + SiH4 → MoO2(SiH3)(acac) + Hacac (acac is acetylacetonate, C5H7O2)", "note": "Its own record has doubts.", "ωB97M-V": 202.7, "PW6B95-D3(BJ)": 194.1, "PBE0-D3(BJ)": 178.8, "r²SCAN-D4": 184.4}, {"member": "Ni(acac)2 + SiH4 → Ni(SiH3)(acac) + Hacac (acac is acetylacetonate, C5H7O2) (Ni(acac)2 as a triplet) (Ni(SiH3)(acac) as a triplet)", "note": "Its own record has doubts.", "ωB97M-V": 140.9, "PW6B95-D3(BJ)": 139.9, "PBE0-D3(BJ)": 124.5, "r²SCAN-D4": 111.7}, {"member": "Pt(acac)2 + SiH4 → Pt(SiH3)(acac) + Hacac (acac is acetylacetonate, C5H7O2)", "note": "Its own record has doubts.", "ωB97M-V": 109.4, "PW6B95-D3(BJ)": 110.7, "PBE0-D3(BJ)": 105.0, "r²SCAN-D4": 101.8}, {"member": "Rh(C2H4)2(acac) + SiH4 → Rh(C2H4)2(SiH3) + Hacac (acac is acetylacetonate, C5H7O2)", "ωB97M-V": 106.8, "PW6B95-D3(BJ)": 102.7, "PBE0-D3(BJ)": 91.0, "r²SCAN-D4": 89.8}, {"member": "Rh(acac)(cod) + SiH4 → Rh(SiH3)(cod) + Hacac (acac is acetylacetonate, C5H7O2) (cod is 1,5-cyclooctadiene, C8H12)", "ωB97M-V": 104.8, "PW6B95-D3(BJ)": 104.6, "PBE0-D3(BJ)": 91.2, "r²SCAN-D4": 87.3}, {"member": "Rh(acac)3 + SiH4 → Rh(SiH3)(acac)2 + Hacac (acac is acetylacetonate, C5H7O2)", "note": "Its own record has doubts.", "ωB97M-V": 121.7, "PW6B95-D3(BJ)": 115.0, "PBE0-D3(BJ)": 102.0, "r²SCAN-D4": 100.0}, {"member": "Ru(acac)2(CO)2 + SiH4 → Ru(SiH3)(acac)(CO)2 + Hacac (acac is acetylacetonate, C5H7O2)", "note": "Its own record has doubts.", "ωB97M-V": 95.4, "PW6B95-D3(BJ)": 93.2, "PBE0-D3(BJ)": 75.4, "r²SCAN-D4": 80.4}, {"member": "Ru(acac)3 + SiH4 → Ru(SiH3)(acac)2 + Hacac (acac is acetylacetonate, C5H7O2)", "note": "Its own record has doubts.", "ωB97M-V": 122.9, "PW6B95-D3(BJ)": 117.4, "PBE0-D3(BJ)": 99.3, "r²SCAN-D4": 97.9}, {"member": "Sc(acac)3 + SiH4 → Sc(SiH3)(acac)2 + Hacac (acac is acetylacetonate, C5H7O2)", "ωB97M-V": 206.5, "PW6B95-D3(BJ)": 199.5, "PBE0-D3(BJ)": 194.9, "r²SCAN-D4": 201.1}], "agreement": {"margin": 4.0, "all methods": {"on_each_member's_sign": {"agree": 17, "disagree": 0}, "on_each_pair's_order": {"agree": 121, "disagree": 3, "too_close_to_tell": 12}}, "PW6B95-D3(BJ) against ωB97M-V": {"on_each_member's_sign": {"agree": 17, "disagree": 0}, "on_each_pair's_order": {"agree": 127, "disagree": 0, "too_close_to_tell": 9}, "mean_difference": -4.14, "mean_absolute_difference_as_percent_of_the_mean_size": 3.2, "mean_absolute_difference_in_changes_between_members_as_percent_of_their_mean_size": 7.7}, "PBE0-D3(BJ) against ωB97M-V": {"on_each_member's_sign": {"agree": 17, "disagree": 0}, "on_each_pair's_order": {"agree": 121, "disagree": 3, "too_close_to_tell": 12}, "mean_difference": -18.6, "mean_absolute_difference_as_percent_of_the_mean_size": 13.8, "mean_absolute_difference_in_changes_between_members_as_percent_of_their_mean_size": 12.7}, "r²SCAN-D4 against ωB97M-V": {"on_each_member's_sign": {"agree": 17, "disagree": 0}, "on_each_pair's_order": {"agree": 122, "disagree": 1, "too_close_to_tell": 13}, "mean_difference": -20.4, "mean_absolute_difference_as_percent_of_the_mean_size": 15.2, "mean_absolute_difference_in_changes_between_members_as_percent_of_their_mean_size": 18.3}}}]}